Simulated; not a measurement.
{"formula": "Sc3As2Te", "space_group": "P6_3/mmc", "property": "plasma frequency and Fermi velocity", "method": {"name": "r²SCAN", "program": "The DFT code and BoltzTraP2 26.3.1", "known_error": "In our tests on 28 metals, its plasma frequencies missed the measured ones by 13% in the median and were mostly too high, most of all in the magnets Fe and FeSn, at 1.7 and 2.6 times the measured."}, "notes": ["BoltzTraP2 interpolated the bands from 3080 irreducible k-points. The sums over the Fermi surface are at 300 K, without spin–orbit coupling. The plasma frequency is Drude's, unscreened. All electrons are taken to have one mean free path λ, which isn't calculated. Correlations that make electrons heavier are left out."], "values": {"plasma_frequency_eV": 2.89, "rms_fermi_velocity_1e5_m_per_s": 4.89, "resistivity_times_mean_free_path_1e-16_ohm_m2": 28.9, "lowest_plasma_frequency_eV": 0.6, "highest_plasma_frequency_eV": 3.52, "resistivity_times_mean_free_path_along_best_axis_1e-16_ohm_m2": 19.6, "resistivity_times_mean_free_path_along_worst_axis_1e-16_ohm_m2": 584}, "structure": {"cell": {"a": 3.955, "c": 19.525}, "sites": [["Sc", "2a", 0, 0, 0], ["Sc", "4f", "1/3", "2/3", 0.1514], ["As", "4f", "1/3", "2/3", 0.5795], ["Te", "2b", 0, 0, 0.25]], "relaxed_in": "r²SCAN", "starting_structure": "a guess, made by putting other elements into another crystal's structure, and relaxing or resizing it with learned potentials"}, "ground_state": {"method": "r²SCAN", "program": "dft", "energy_above_hull_meV_per_atom": 0, "magnetic_order": "none"}, "notes_on_the_results": {"notes": ["The plasma frequency is 3.52 eV in the ab plane and 0.60 along c, with a root mean square of 2.89.", "The resistivity times λ is 19.6 × 10⁻¹⁶ Ω m² in the ab plane and 584 along c, with a harmonic mean of 28.9."]}, "run_times": {"this_property": ["r²SCAN single point with band energies (12 atoms, 200 k-points, bands at 38 k-points): 22 s on 4 vCPUs (AMD EPYC).", "r²SCAN single point with band energies, 11 runs (12 atoms, 200 k-points): from 15 s (bands at 99 k-points) to 98 s (bands at 1,540 k-points) on 16 vCPUs, summing to 6.2 min.", "BoltzTraP2, band interpolation and Boltzmann transport, 6 runs (12 atoms): from 3 s (3 bands, 38 irreducible k-points) to 86 s (4 bands, 3,080 irreducible k-points) on 4 vCPUs, summing to 1.9 min.", "Together these used 1.8 vCPU-hours."]}}